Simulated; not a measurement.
{"formula": "SrAl2As2", "space_group": "P2/m", "property": "Bader charges", "method": {"name": "r²SCAN, with Bader's analysis of the density", "program": "our DFT code", "known_error": "In our tests on over 100 crystals, our DFT code's and VASP's mean charges of an element differed by 0.01 e in the median, and by about 0.3 e at most, in perchlorates, where our DFT code's match a calculation with all the electrons."}, "notes": ["A Bader charge is not an oxidation state: in a salt it's usually smaller, and in an alloy it also counts how the atoms share the space.", "Our own script averages the atoms' charges, and gives any maximum of the density on a bond between two like atoms of a non-metal or metalloid to those atoms."], "caution": "Some of these results are doubtful; see the notes after them.", "structure": {"cell": {"a": 9.741, "b": 4.044, "c": 12.623, "beta": 96.69}, "sites": [["Sr", "1a", 0, 0, 0], ["Sr", "1g", 0.5, 0, 0.5], ["Sr", "2n", 0.1953, 0.5, 0.2789], ["Al", "2m", 0.1128, 0, 0.5671], ["Al", "2m", 0.3961, 0, 0.0559], ["Al", "2n", 0.1991, 0.5, 0.8272], ["Al", "2n", 0.4028, 0.5, 0.7218], ["As", "2m", 0.0564, 0, 0.7595], ["As", "2m", 0.4416, 0, 0.2563], ["As", "2n", 0.2404, 0.5, 0.0269], ["As", "2n", 0.2629, 0.5, 0.538]], "relaxed_in": "r²SCAN", "starting_structure": "a guess, made by putting other elements into another crystal's structure, and relaxing or resizing it with learned potentials"}, "values": {"mean_charges_e": {"Sr": 1.44, "Al": null, "As": -2.09}, "mean_basin_volumes_Å3": {"Sr": 19.7, "Al": 11.4, "As": 38.4}, "electrons_outside_the_atoms_per_formula_unit": null}, "ground_state": {"method": "r²SCAN", "program": "our DFT code", "energy_above_hull_meV_per_atom": 41, "magnetic_order": "none"}, "notes_on_the_results": {"notes": ["The density has maxima away from the nuclei, whose 0.51 electrons per formula unit belong to no atom.", "Some are so faint that a small change of the density could remove them. Al has +1.63 e with them and about +1.38 without, so its charge is not settled.", "The basins leave out 3% of the cell, where the density is under 0.001 electrons per bohr³ or belongs to no atom.", "The remaining notes are on the crystal's structure and ground state.", "At its size, the gap in r²SCAN is typically 20 to 40% too narrow, by our tests, and can be under half the real one."]}, "run_times": {"this_property": ["Our DFT code, r²SCAN single point with Bader charges (20 atoms, 84 k-points): 19 s on 16 vCPUs (AMD EPYC)."]}}